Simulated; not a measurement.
{"formula": "Sr2Rh6As5", "space_group": "I4/mmm", "property": "Bader charges", "method": {"name": "r²SCAN, with Bader's analysis of the density", "program": "our DFT code", "known_error": "In our tests on over 100 crystals, our DFT code's and VASP's mean charges of an element differed by 0.01 e in the median, and by about 0.3 e at most, in perchlorates, where our DFT code's match a calculation with all the electrons."}, "notes": ["Sites are numbered by element in the order of the structure's list, and are given only where an element's atoms differ by 0.05 e or more.", "A Bader charge is not an oxidation state: in a salt it's usually smaller, and in an alloy it also counts how the atoms share the space.", "Our own script averages the atoms' charges, and gives any maximum of the density on a bond between two like atoms of a non-metal or metalloid to those atoms.", "Electrons between the atoms, as in an electride, count as an atom's unless the density has a maximum there."], "values": {"mean_charges_e": {"Sr": 1.44, "Rh": -0.23, "As": -0.29}, "charges_of_unlike_sites_e": {"Rh1": -0.28, "Rh2": -0.21, "As1": 0.17, "As2": -0.39, "As3": -0.42}, "mean_basin_volumes_Å3": {"Sr": 19.0, "Rh": 17.7, "As": 20.2}}, "structure": {"cell": {"a": 4.038, "c": 30.123}, "sites": [["Sr", "4e", 0, 0, 0.1466], ["Rh", "4d", 0, 0.5, 0.25], ["Rh", "8g", 0, 0.5, 0.0486], ["As", "2a", 0, 0, 0], ["As", "4e", 0, 0, 0.2957], ["As", "4e", 0, 0, 0.4069]], "relaxed_in": "r²SCAN", "starting_structure": "a guess, made by putting other elements into another crystal's structure, and relaxing or resizing it with learned potentials"}, "ground_state": {"method": "r²SCAN", "program": "our DFT code", "energy_above_hull_meV_per_atom": 1, "magnetic_order": "none"}, "run_times": {"this_property": ["Our DFT code, r²SCAN single point with Bader charges (13 atoms, 400 k-points): 27 s on 4 vCPUs (AMD EPYC)."]}}